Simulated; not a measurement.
{"formula": "SrHf4S8", "space_group": "R-3m", "property": "Bader charges", "method": {"name": "r²SCAN, with Bader's analysis of the density", "program": "our DFT code", "known_error": "In our tests on over 100 crystals, our DFT code's and VASP's mean charges of an element differed by 0.01 e in the median, and by about 0.3 e at most, in perchlorates, where our DFT code's match a calculation with all the electrons."}, "notes": ["Sites are numbered by element in the order of the structure's list, and are given only where an element's atoms differ by 0.05 e or more.", "A Bader charge is not an oxidation state: in a salt it's usually smaller, and in an alloy it also counts how the atoms share the space.", "Our own script averages the atoms' charges, and gives any maximum of the density on a bond between two like atoms of a non-metal or metalloid to those atoms.", "Electrons between the atoms, as in an electride, count as an atom's unless the density has a maximum there.", "The values leave out spin–orbit coupling."], "structure": {"cell": {"a": 7.23, "c": 21.398}, "sites": [["Sr", "3a", 0, 0, 0], ["Hf", "3b", 0, 0, 0.5], ["Hf", "9d", 0.5, 0, 0.5], ["S", "6c", 0, 0, 0.2347], ["S", "18h", 0.1652, 0.8348, 0.5697]], "relaxed_in": "r²SCAN", "starting_structure": "a guess, made by putting other elements into another crystal's structure, and relaxing or resizing it with learned potentials"}, "values": {"mean_charges_e": {"Sr": 1.58, "Hf": 2.12, "S": -1.26}, "charges_of_unlike_sites_e": {"S1": -1.19, "S2": -1.28}, "mean_basin_volumes_Å3": {"Sr": 20.0, "Hf": 12.5, "S": 30.4}}, "ground_state": {"method": "r²SCAN", "program": "our DFT code", "energy_above_hull_meV_per_atom": 0, "magnetic_order": "none"}, "notes_on_the_results": {"notes": ["The basins leave out 3% of the cell, where the density is under 0.001 electrons per bohr³."]}, "run_times": {"this_property": ["Our DFT code, r²SCAN single point with Bader charges (13 atoms, 320 k-points): 29 s on 4 vCPUs (AMD EPYC)."]}}